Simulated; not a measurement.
{"formula": "CsSr2BiO5", "space_group": "Immm", "property": "Bader charges", "method": {"name": "r²SCAN, with Bader's analysis of the density", "program": "our DFT code", "known_error": "In our tests on over 100 crystals, our DFT code's and VASP's mean charges of an element differed by 0.01 e in the median, and by about 0.3 e at most, in perchlorates, where our DFT code's match a calculation with all the electrons."}, "notes": ["A Bader charge is not an oxidation state: in a salt it's usually smaller, and in an alloy it also counts how the atoms share the space.", "Our own script averages the atoms' charges, and gives any maximum of the density on a bond between two like atoms of a non-metal or metalloid to those atoms.", "The values leave out spin–orbit coupling.", "The remaining notes are on the crystal's structure and ground state.", "The gap in r²SCAN is typically 20 to 30% too narrow, by our tests."], "values": {"mean_charges_e": {"Cs": 0.82, "Sr": 1.6, "Bi": 2.53, "O": -1.31}, "mean_basin_volumes_Å3": {"Cs": 32.3, "Sr": 17.4, "Bi": 12.4, "O": 15.9}}, "structure": {"cell": {"a": 4.277, "b": 6.462, "c": 11.492}, "sites": [["Cs", "2a", 0, 0, 0], ["Sr", "4j", 0.5, 0, 0.2765], ["Bi", "2c", 0.5, 0.5, 0], ["O", "2d", 0.5, 0, 0.5], ["O", "8l", 0, 0.2145, 0.3622]], "relaxed_in": "r²SCAN", "starting_structure": "a guess, made by putting other elements into another crystal's structure, and relaxing or resizing it with learned potentials"}, "ground_state": {"method": "r²SCAN", "program": "our DFT code", "energy_above_hull_meV_per_atom": 0, "magnetic_order": "none"}, "run_times": {"this_property": ["Our DFT code, r²SCAN single point with Bader charges (9 atoms, 240 k-points): 18 s on 4 vCPUs (Intel Xeon)."]}}